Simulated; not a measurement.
{"film": "amorphous InGaZnO₄ (cooled at 3 K/ps)", "defect": "an added H₂ molecule", "series": "H₂ molecules in amorphous InGaZnO₄ (cooled at 3 K/ps), from site to site", "method": "Plane-wave PAW DFT in our DFT code, at the one k-point (¼, ¼, ¼) and at the film's own fixed lattice. r²SCAN found the structures, with the middle of a smooth cutoff at 330 eV in the searches and then at 540 eV. HSE06, DD-PBE0 and HISS are single points at those structures, at 510 eV. DD-PBE0 has 1/ε∞ = 0.275 of exact exchange, by the film's calculated ε∞, and HISS is a double range-separated hybrid. An even number of electrons was relaxed without spin, and then tested for a lower magnetic state in r²SCAN, but in the hybrids only at saddles with a narrow gap. \"HSE06, relaxed\" is no single point, but has each structure converged again in HSE06. At each charge DFT relaxed starting structures about the site, and for a full shell that stayed there a learned potential proposed more. The lowest form at the site was taken, which needn't be the lowest in the cell. Where hops were searched, it then settled, step by step, into any lower minimum that it reaches with its electrons kept, either over less than 0.2 eV or, if that minimum is no hop away, by a way no higher than its lowest hop. Values are for the settled form unless they say otherwise. Only intact H₂ was searched, and a split pair may lie lower. Its turning is treated as a harmonic vibration, which is crude in a wide void. A hop moves an O or H by over 1.5 Å to another site, or changes what an H is bonded to. It keeps any trapped electrons at every minimum and saddle on its way, and in r²SCAN has a barrier back of at least 0.15 eV. Its barrier is r²SCAN's highest saddle over the start, with no zero-point energy or correction for images. Where it has several, those within 0.1 eV of that one were tested too, and some lower ones, as where its prefactor is large. Its rate adds the waiting time over any of them that lengthens the wait by a quarter or more in some method. An untested one may still be the slowest. A rate is along that one way, and counts no time in any minimum but the start. A hop's end may fall further. A single hop may be undone, so these aren't the activation energies of diffusion. Climbing-image nudged elastic bands (NEBs) ran towards the likeliest neighbouring minima. A saddle was sought at each hump, and any that converged was relaxed down both sides, until saddles, or NEBs with no hump, joined the two ends, or a few rounds had run. The lowest hops found are given, with each sort of end in turn. Rates are from harmonic transition-state theory with quantum modes and no thermal expansion, times Skodje and Truhlar's tunnelling factor for a parabolic barrier. A prefactor is one saddle's rate divided by exp(−barrier/kT), so it includes the zero-point energy, which the barrier leaves out. Every method's rate has r²SCAN's prefactor, in which any other mode within 15 cm⁻¹ of zero counts as 15. The modes are the whole cell's, at the lower cutoff. Structures and charges are r²SCAN's. In, Ga and Zn count as bonded to O within 2.65, 2.35 and 2.5 Å, and to H within 2.45, 2.2 and 2.25. A bond to O is broken or made if it passes that by 0.15 Å on both sides. Coordinates are in Å from the O, the vacant site, the H or the middle of two H.", "film's_making": "The film is modelled by 8 cubic, periodic and stoichiometric cells of 168 atoms, with no surface and no hydrogen of their own. A learned potential cooled each from a melt, at 3 K/ps from 1,900 to 700 K, at no pressure. r²SCAN relaxed the cells to zero pressure, though a cube keeps a shear stress of about 1 GPa, and aged them: it put a vacancy (neutral, and +2) or a proton at each O, or a hydride beside each metal atom, relaxed, undid that and relaxed again, and kept any form that was over 0.04 eV lower with no O–O or metal–metal bond. A wider search can still find lower ones. A sputtered or ALD film isn't made so, and its structure may differ.", "known_errors": "At 34 sites r²SCAN's search was repeated with twice the effort and another seed. Of their 50 lowest barriers, 37 stayed within 0.05 eV. The rest moved by a median of 24%, and three several-fold, mostly as the defect began in another form. At the full cutoff and with opposite finite differences, 12 hops' r²SCAN prefactors moved by 0.08 of a decade (root mean square; 20%), but the harmonic approximation itself wasn't tested. Converged again in cells eight times as large, in r²SCAN at the lower cutoff, 61 barriers moved by 0.10 eV (root mean square; 12% of their mean), and most where the defect rearranges the film widely. Nine more had saddles whose filled level lay over r²SCAN's conduction edge or within 0.3 eV of it, and at least four of those ionised. Even with their electrons kept at the defect, the nine fell by 25% on average (17% in HSE06 at those structures), and two by over 75%. At the same structures, 31 r²SCAN barriers differed in VASP by 0.05 eV (root mean square; 6%). Against the RPA at the same structures, 36 barriers of defects with H were on average 12% lower in r²SCAN, and 7 to 8% in HSE06 and DD-PBE0, while HISS's scattered by 12%. For 24 of bare vacancies, the root mean square difference was 5% in HSE06 and DD-PBE0, 10% in r²SCAN and 14% in HISS.", "lab_check": "We found no measured barrier or rate that is known to be this defect's, so these values are unchecked. Models of films' anneals and transistors' drift that were built on like calculations have missed their tests against measurements.", "cell": {"atoms": "In24 Ga24 Zn24 O96", "side_Å": 12.85, "film's_density_g/cm³": 5.88}, "site": "cell 3, site 87, an O that was chosen beside its cell's widest void", "charges": [{"charge": "0", "start": {"hydrogen_is": "H₂", "hydrogen": [{"nearest_O_Å": 2.098, "other_H_Å": 0.753, "Bader_charge_e": 0.05}, {"nearest_O_Å": 2.533, "other_H_Å": 0.753, "Bader_charge_e": -0.06}]}, "search": "33 relaxations at neighbouring places, 30 NEBs and 32 saddles", "hops": [{"hop": "from H₂ to one H on metal and a hydroxyl", "saddles_on_the_way": 1, "H_moves_Å": [0.92, 2.17], "film's_change": {"furthest_move": "In by 0.53 Å", "move_over_0.5_Å": "1 In and 1 O", "bonds_made": "1 In–O and 1 Zn–O"}, "saddle": {"its_unstable_mode_moves_most": "H", "hydrogen": [{"nearest_O_Å": 2.246, "its_metals": "Zn at 1.81 Å (5 O)", "other_H_Å": 0.951, "Bader_charge_e": -0.35}, {"nearest_O_Å": 1.314, "next_O_Å": 2.71, "between_those_O_Å": 2.95, "nearest_O's_metals": "In at 2.11 Å (7 O), In at 2.12 Å (6 O), Zn at 2.35 Å (5 O)", "its_metals": "Zn at 1.87 Å (5 O)", "other_H_Å": 0.951, "Bader_charge_e": 0.34}], "atoms_within_3.5_Å_of_the_moving_H_xyz": "H 0.00 0.00 0.00; H -0.51 -0.55 -0.58; O 0.81 0.46 0.92; Zn 0.55 -1.77 0.22; O -0.88 -1.78 1.84; In -0.14 0.13 2.79; O 1.14 2.00 -1.63; In 1.28 2.49 0.67; O 2.28 -1.40 -1.11; Zn 0.74 0.45 -3.01; O -1.98 0.92 2.26; O -2.26 1.24 -1.89; Zn -2.65 -0.82 1.73; O 0.12 -1.34 -3.03; In -0.84 2.80 -1.85", "imaginary_wavenumber_cm⁻¹": 939}, "end": {"hydrogen_is": "one H on metal and a hydroxyl", "hydrogen": [{"nearest_O_Å": 2.473, "its_metals": "Zn at 1.60 Å (4 O)", "other_H_Å": 1.538, "Bader_charge_e": -0.41}, {"nearest_O_Å": 0.988, "next_O_Å": 2.63, "between_those_O_Å": 2.92, "nearest_O's_metals": "In at 2.12 Å (7 O), In at 2.17 Å (6 O)", "other_H_Å": 1.538, "Bader_charge_e": 0.57}]}, "end_over_the_start_eV": {"r²SCAN": 0.38, "HSE06": 0.35, "DD-PBE0": 0.35, "HISS": 0.41, "HSE06, relaxed": 0.34}, "barrier_eV": {"r²SCAN": 0.74, "HSE06": 0.76, "DD-PBE0": 0.78, "HISS": 0.9, "HSE06, relaxed": 0.77}, "barrier's_range_across_methods": {"eV": 0.15, "percent_of_their_mean": 20}, "zero-point_change_eV": -0.05, "rates": {"100 °C": {"prefactor_THz": 46.0, "log10_of_the_rate_per_second": {"r²SCAN": 3.6, "HSE06": 3.3, "DD-PBE0": 3.1, "HISS": 1.5, "HSE06, relaxed": 3.3}, "range_in_decades": 2.1, "H's_rate_over_D's": 2.9}, "250 °C": {"prefactor_THz": 20.0, "log10_of_the_rate_per_second": {"r²SCAN": 6.1, "HSE06": 5.9, "DD-PBE0": 5.8, "HISS": 4.6, "HSE06, relaxed": 5.9}, "range_in_decades": 1.5, "H's_rate_over_D's": 2.4}, "400 °C": {"prefactor_THz": 12.0, "log10_of_the_rate_per_second": {"r²SCAN": 7.5, "HSE06": 7.4, "DD-PBE0": 7.3, "HISS": 6.4, "HSE06, relaxed": 7.4}, "range_in_decades": 1.2, "H's_rate_over_D's": 2.1}}}, {"hop": "H₂ moves to another place", "saddles_on_the_way": 2, "H_moves_Å": [3.43, 4.17], "film's_change": {"furthest_move": "Zn by 0.95 Å", "move_over_0.5_Å": "1 Zn", "bonds_broken": "1 Zn–O", "bonds_made": "1 Zn–O"}, "saddle": {"its_unstable_mode_moves_most": "H", "hydrogen": [{"nearest_O_Å": 1.959, "its_metals": "In at 2.43 Å (6 O)", "other_H_Å": 0.745, "Bader_charge_e": 0.01}, {"nearest_O_Å": 2.097, "other_H_Å": 0.745, "Bader_charge_e": -0.04}], "atoms_within_3.5_Å_of_the_moving_H_xyz": "H 0.00 0.00 0.00; H -0.62 -0.28 -0.31; O 1.49 -0.23 1.45; O 1.22 1.69 -0.78; Ga -0.01 -1.24 1.90; O -1.66 -0.48 1.70; In 0.30 0.65 -2.36; O 1.79 -1.00 -1.38; Ga 2.45 0.39 -0.11; O -1.58 -0.09 -2.01; Zn -2.46 1.07 0.84; Zn 1.09 -2.76 -0.60; O 0.05 -2.96 1.13; Zn 1.77 1.38 2.57", "imaginary_wavenumber_cm⁻¹": 224}, "end": {"hydrogen_is": "H₂", "hydrogen": [{"nearest_O_Å": 2.251, "its_metals": "Ga at 2.15 Å (4 O), In at 2.45 Å (5 O)", "other_H_Å": 0.757, "Bader_charge_e": -0.09}, {"nearest_O_Å": 1.941, "other_H_Å": 0.757, "Bader_charge_e": 0.06}]}, "end_over_the_start_eV": {"r²SCAN": 0.62, "HSE06": 0.62, "DD-PBE0": 0.62, "HISS": 0.64, "HSE06, relaxed": 0.62}, "barrier_eV": {"r²SCAN": 0.9, "HSE06": 0.88, "DD-PBE0": 0.87, "HISS": 0.87, "HSE06, relaxed": 0.88}, "barrier's_range_across_methods": {"eV": 0.03, "percent_of_their_mean": 4}, "zero-point_change_eV": 0.05, "other_saddles_that_slow_it": [{"over_r²SCAN's_highest_eV": {"r²SCAN": -0.11, "HSE06": -0.09, "DD-PBE0": -0.09, "HISS": -0.07}, "imaginary_wavenumber_cm⁻¹": 78, "zero-point_change_eV": 0.06, "prefactor_THz": {"100 °C": 0.12, "250 °C": 0.16, "400 °C": 0.19}}], "rates": {"100 °C": {"prefactor_THz": 1.8, "log10_of_the_rate_per_second": {"r²SCAN": -0.1, "HSE06": 0.1, "DD-PBE0": 0.2, "HISS": 0.1, "HSE06, relaxed": 0.1}, "range_in_decades": 0.3, "H's_rate_over_D's": 0.9}, "250 °C": {"prefactor_THz": 2.5, "log10_of_the_rate_per_second": {"r²SCAN": 3.3, "HSE06": 3.5, "DD-PBE0": 3.5, "HISS": 3.4, "HSE06, relaxed": 3.5}, "range_in_decades": 0.2, "H's_rate_over_D's": 1.0}, "400 °C": {"prefactor_THz": 3.0, "log10_of_the_rate_per_second": {"r²SCAN": 5.2, "HSE06": 5.3, "DD-PBE0": 5.3, "HISS": 5.2, "HSE06, relaxed": 5.3}, "range_in_decades": 0.1, "H's_rate_over_D's": 1.0}}, "notes": ["Its rates, and H's over D's (in r²SCAN), count the other saddle given too, while the barrier and the prefactor beside them are those of r²SCAN's highest alone. A height over it is from single points at both saddles, as the search left them, with spin tested only at a narrow gap. Relaxed HSE06 takes HSE06's."]}, {"hop": "from H₂ to one H on metal and a hydroxyl", "saddles_on_the_way": 1, "H_moves_Å": [2.96, 1.84], "film's_change": {"furthest_move": "Zn by 0.51 Å", "move_over_0.5_Å": "1 Zn", "bonds_broken": "1 Zn–O"}, "saddle": {"its_unstable_mode_moves_most": "H", "hydrogen": [{"nearest_O_Å": 1.26, "next_O_Å": 2.46, "between_those_O_Å": 2.93, "nearest_O's_metals": "In at 2.09 Å (6 O), In at 2.10 Å (5 O), In at 2.35 Å (6 O)", "other_H_Å": 0.974, "Bader_charge_e": 0.39}, {"nearest_O_Å": 2.209, "its_metals": "Zn at 1.67 Å (4 O)", "other_H_Å": 0.974, "Bader_charge_e": -0.34}], "atoms_within_3.5_Å_of_the_moving_H_xyz": "H 0.00 0.00 0.00; H 0.38 0.54 0.72; O -0.21 -0.52 -1.13; Zn -1.04 0.64 1.59; In 1.63 0.24 -1.76; O -1.48 1.95 -0.20; O -0.38 -1.07 2.43; O 2.55 1.25 -0.20; In -1.68 1.00 -2.14; In -0.61 -2.57 -1.44; O 0.25 2.09 -2.27; Ga 1.28 -1.75 2.53; O 3.01 -1.46 -0.75; O 2.69 -0.68 2.02; Ga -0.13 3.33 -0.82", "imaginary_wavenumber_cm⁻¹": 783}, "end": {"hydrogen_is": "one H on metal and a hydroxyl", "hydrogen": [{"nearest_O_Å": 0.994, "next_O_Å": 2.62, "between_those_O_Å": 3.04, "nearest_O's_metals": "In at 2.11 Å (6 O), In at 2.13 Å (5 O), In at 2.59 Å (6 O)", "other_H_Å": 1.546, "Bader_charge_e": 0.57}, {"nearest_O_Å": 2.437, "its_metals": "Zn at 1.55 Å (3 O)", "other_H_Å": 1.546, "Bader_charge_e": -0.36}]}, "end_over_the_start_eV": {"r²SCAN": 0.82, "HSE06": 0.76, "DD-PBE0": 0.74, "HISS": 0.73}, "barrier_eV": {"r²SCAN": 1.02, "HSE06": 1.03, "DD-PBE0": 1.03, "HISS": 1.1, "HSE06, relaxed": 1.03}, "barrier's_range_across_methods": {"eV": 0.08, "percent_of_their_mean": 8}, "zero-point_change_eV": 0.0, "rates": {"100 °C": {"prefactor_THz": 3.4, "log10_of_the_rate_per_second": {"r²SCAN": -1.3, "HSE06": -1.3, "DD-PBE0": -1.4, "HISS": -2.3, "HSE06, relaxed": -1.3}, "range_in_decades": 1.1, "H's_rate_over_D's": 2.2}, "250 °C": {"prefactor_THz": 2.1, "log10_of_the_rate_per_second": {"r²SCAN": 2.5, "HSE06": 2.4, "DD-PBE0": 2.4, "HISS": 1.7, "HSE06, relaxed": 2.4}, "range_in_decades": 0.8, "H's_rate_over_D's": 2.1}, "400 °C": {"prefactor_THz": 1.6, "log10_of_the_rate_per_second": {"r²SCAN": 4.5, "HSE06": 4.5, "DD-PBE0": 4.4, "HISS": 4.0, "HSE06, relaxed": 4.5}, "range_in_decades": 0.6, "H's_rate_over_D's": 1.9}}, "notes": ["At the end, relaxing in HSE06 led to another structure, with a move of 1.7 Å, so that has no value."]}]}], "note_on_the_runs": "A run of rough relaxations has up to four, with the time of all and the steps of the longest.", "run_times": ["rough r²SCAN relaxations of a search, in our DFT code, 9 runs (170 atoms): 91 to 491 s each on 8 vCPUs (AMD EPYC).", "rough r²SCAN bands, with their saddles and descents, in our DFT code, 30 runs (170 atoms): 139 to 3,049 s each on 8 vCPUs (AMD EPYC).", "r²SCAN saddle search and single point, in our DFT code, 3 runs (170 atoms): 269 to 345 s each on 8 vCPUs (AMD EPYC).", "single points in HSE06, DD-PBE0, HISS, with the search for lower states, in our DFT code, 6 runs (170 atoms): 42 to 56 s each on one H200.", "HSE06 saddle search and single point, in our DFT code, 3 runs (170 atoms): 29 to 32 s each on one H200.", "r²SCAN relaxation and single point, in our DFT code, 3 runs (170 atoms): 247 to 322 s each on 8 vCPUs (AMD EPYC).", "HSE06 relaxation and single point, in our DFT code, 3 runs (170 atoms): 23 to 32 s each on one H200.", "the whole cell's rough r²SCAN force constants, by finite differences, in our DFT code, 4 runs (170 atoms): 174 to 208 s each on one H200.", "the whole cell's rough r²SCAN force constants, by finite differences, in our DFT code (170 atoms): 179 s on one H100.", "single points in r²SCAN, HSE06, DD-PBE0, HISS, with the search for lower states, in our DFT code, 2 runs (170 atoms): 40 to 44 s each on one H100."]}